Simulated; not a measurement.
{"formula": "Ac(BH4)3", "space_group": "Fm-3c", "property": "orbital make-up of the electronic states", "method": {"name": "r²SCAN, with Löwdin's projections of the states", "program": "our DFT code", "known_error": "In our tests on 61 crystals, our DFT code and VASP agreed within 0.05 eV on a centre and 1 point on a share nine times in ten, but another choice of orbitals often changes a share by 10 to 60% of itself, and typically moves a centre by 0.1 eV, or by 0.3 for an early metal's d and 0.7 for a metal's p."}, "notes": ["Our DFT code projects the states on free atoms' orbitals, made orthogonal by Löwdin's method, and our own script averages over energy, so counts and shares are approximate.", "A shell's centre is the mean energy of the middle 80% of its filled states, over all its element's atoms, and its marks are the means around their 10% and 90% points. Its count includes its share of the bonds, so a formally empty shell has one too.", "Energies are from the valence-band top, and states are counted down to −12 eV, or −17 for Ac 6d and B 2p. A shell may have gaps between its marks, so its centre is a mean and needn't be a level. Weight in a distant band can pull a mark far out, and the centre too.", "The shares of the highest filled and the lowest empty state are means over any states that are degenerate with them. Those within 0.3 eV can differ, since a flatter band nearby can outweigh that state.", "The rest of the states lies in shells that aren't named, such as most elements' outer s, or in no orbital, as between the atoms. Most metals' empty p shells aren't projected on, so their neighbours' counts and shares take in part of that weight.", "The d shell of Ac is wide enough to take in part of the neighbours' states, so its weight in the filled states can be too high.", "The f shell of Ac is empty in the free atom, so its count is mixed in from other states, and its weight in the filled states depends much on the projection.", "The values leave out spin–orbit coupling.", "The remaining notes are on the crystal's structure and ground state.", "The gap in r²SCAN is typically 20 to 30% too narrow, by our tests.", "With spin–orbit coupling a gap in r²SCAN is usually too narrow, so it needn't be nearer the real one than the gap without."], "values": {"filled_shells": {"Ac 6d": {"electrons_per_atom": 1.3, "centre_eV": -1.96, "lower_mark_eV": -6.0, "upper_mark_eV": -0.5}, "Ac 5f": {"electrons_per_atom": 0.4, "centre_eV": -1.06, "lower_mark_eV": -5.6, "upper_mark_eV": -0.2}, "B 2p": {"electrons_per_atom": 2.7, "centre_eV": -0.78, "lower_mark_eV": -1.4, "upper_mark_eV": -0.2}, "H 1s": {"electrons_per_atom": 0.9, "centre_eV": -1.8, "lower_mark_eV": -6.0, "upper_mark_eV": -0.3}}, "shares_within_0.3_eV_of_the_valence_band_top_percent": {"H 1s": 47, "B 2p": 44, "Ac 5f": 3, "Ac 6d": 2, "the rest": 4}, "shares_within_0.3_eV_of_the_conduction_band_bottom_percent": {"Ac 6d": 75, "B 2p": 21, "H 1s": 2, "Ac 5f": 1, "the rest": 1}, "shares_of_the_highest_filled_state_percent": {"H 1s": 47, "B 2p": 44, "Ac 5f": 5, "the rest": 4}, "shares_of_the_lowest_empty_state_percent": {"Ac 6d": 77, "B 2p": 21, "H 1s": 1, "the rest": 1}}, "structure": {"cell": {"a": 12.069}, "sites": [["Ac", "8b", 0, 0, 0], ["B", "24c", 0.25, 0, 0], ["H", "96i", 0, 0.0846, 0.1941]], "relaxed_in": "r²SCAN", "starting_structure": "a guess, made by putting other elements into another crystal's structure, and relaxing or resizing it with learned potentials"}, "ground_state": {"method": "r²SCAN", "program": "our DFT code", "energy_above_hull_meV_per_atom": 0, "magnetic_order": "none"}, "run_times": {"this_property": ["Our DFT code, r²SCAN single point with density of states (32 atoms, 4×4×4 k-mesh, 8×8×8 k-mesh for the density of states): 8 s on 16 vCPUs (AMD EPYC)."]}}